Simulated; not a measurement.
{"reaction": "CuCp + SiH2Cl2 → CuH(SiHCl2)Cp", "what": "Oxidative addition in the gas: the metal inserts into the Si–H bond of SiH2Cl2.", "abbreviations": {"Cp": "cyclopentadienyl, C5H5"}, "about": "One reaction of two uncharged molecules in the gas. The first is a precursor for atomic layer or chemical vapour deposition, a fragment of one or the product of its earlier exchanges, and the other a co-reactant, etchant, by-product or radical that it may meet. Such reactions run where doses overlap, and are only analogues of those on a surface. The reaction was listed by rule, so the same pair may react faster in another way, and its molecules may never have been made. Each is taken as a monomer, though some, such as BH3 and many of Al's, dimerise. Formulas show which atoms are joined, and no multiple bonds.", "method": {"program": "PySCF 2.15.1, in Gaussian basis sets with density fitting. Elements beyond Kr have scalar-relativistic core potentials, and lighter ones no relativity.", "search": "The learned potential OrbMol-v2 searched each molecule's shapes, conformers and spins. It sought the path from random guesses with the bonds half made, and by drawing the free molecules together, and followed each saddle down on both sides. Isomers of one complex are taken to interconvert freely.", "structures": "The lowest few forms of each molecule and the lowest path's saddles were relaxed in ωB97X-D3(BJ), in def2-TZVP with def2-SVP on C and H. So were that path's intermediates, and the reactants' complex and the deepest one where the potential binds them by over 34 kJ/mol, in one whole spin. That functional also gave the harmonic vibrations (by finite differences), the dipoles, the Mayer bond orders and the Hirshfeld charges, whose free atoms are spherical, spin-restricted Hartree–Fock ones.", "energies": "Single points on those structures in def2-TZVPD, with no counterpoise correction. ωB97M-V is the main method, and each molecule has the spin that is lowest in it. Open shells are unrestricted, and so is a singlet saddle, pair's complex or molecule with a partly filled d shell, where ωB97X-D3(BJ) finds that lower. Those states were tested for stability only in that functional, from which the others start. The d⁰ molecules of Cr, Ru and Os were tested too, unless a doubt says otherwise, but are taken as open shells only where all four functionals prefer that by 8 kJ/mol or more, since exact exchange favours it. Other singlet molecules are restricted and untested. r²SCAN has no exact exchange, and usually puts barriers too low. Spin–orbit coupling is left out, but for the levels of free O, OH and halogen atoms, which are from separate first-order PBE0 runs in our DFT code.", "thermal_terms": "Ideal gases at 1 bar, of rigid rotors with unscaled harmonic vibrations, each in one conformer. The entropy of modes under about 100 cm⁻¹ is damped by Grimme's formula. All the methods share these terms.", "rates": "Transition-state theory from the free reactants over each saddle, with Eckart's tunnelling. That is in series with their meeting, as hard spheres 5 Å across, and with the products' parting, by detailed balance with such a meeting (or for a single product, with its falling apart at kT/h). They're forward rates, in the limit of high pressure, with any complex in a steady state. An error of 10 kJ/mol changes one eightfold at 300 °C. The shared entropies' error can be tenfold too, and isn't in the spread."}, "known_errors": ["Against measurements on small molecules, ωB97M-V missed three of our five marks. Its reaction enthalpies are off by 7 kJ/mol on average (8%) in 27 cases with no transition metal, which passed, and by 20 (24%) in 14 with one, which missed. Its 16 rates of abstraction are off threefold on average, which passed. Its 12 other rates are off twentyfold, and their changes between like cases by 106%, which missed. The worst are its only two of transition metals: Ti(NMe2)4 with NH3 is ten million times too slow, for no known reason, and Fe(CO)4 with H2, which changes spin, 20,000 times too fast. Its 20 activation energies are off by 7 kJ/mol (42%), which missed. In that order CCSD(T), which lacks that Ti case, is off by 6%, 16%, elevenfold, eightfold and 21%. Four more cases have no calculated rate. Nearly all the rates are of silanes and germanes, and none is of Mo, W, Ru, Rh or Ir, nor of an exchange between centres, a silylation, an addition to an oxo or a transfer of O.", "In 47 random cases with a rate, most of them small, a separate search from other random starts gave one over ten times higher in 1 (2%), by 300,000 times, and over ten times lower in 2.", "DFT refines only the potential's lowest saddle for a stage, unless that fails. "], "caution": "Some of these results are doubtful; see the notes after them.", "molecules": {"CuCp": {"spin": "singlet", "charges_e": ["Cu +0.42"], "dipole_D": 2.8, "symmetry_number": 5}, "SiH2Cl2": {"spin": "singlet", "reacting_bonds": ["Si–H 1.47 Å, order 0.94"], "charges_e": ["Si +0.35"], "dipole_D": 1.23, "symmetry_number": 2}, "CuH(SiHCl2)Cp": {"spin": "triplet", "reacting_bonds": ["Cu–Si 2.32 Å, order 0.72", "Cu–H 1.54 Å, order 0.85"], "charges_e": ["Cu +0.31"], "dipole_D": 5.56, "symmetry_number": 1}}, "the_parted_bond_in_the_product": "Si–H 2.89 Å, order 0.03", "reaction_enthalpy_at_298_K_kJ_mol": {"ωB97M-V": 159.7, "PW6B95-D3(BJ)": 148.1, "PBE0-D3(BJ)": 126.9, "r²SCAN-D4": 70.8, "range": "88.9 kJ/mol, 70% of their mean size", "signs": "agree"}, "of_which_zero_point_kJ_mol": -10.9, "reaction_entropy_at_298_K_J_mol_K": -104.0, "ωB97M-V_reaction_free_energy_at_1_bar_kJ_mol": {"100 °C": 200.1, "200 °C": 212.6, "300 °C": 225.0, "400 °C": 237.4}, "paths": [{"whole_spin": "singlet", "tries": 288, "path": "None was found, which doesn't show that the reaction is slow.", "lowest_complexes_found": [{"what": "the reactants' complex", "enthalpy_over_the_free_reactants_at_298_K_kJ_mol": {"ωB97M-V": -72.9, "PW6B95-D3(BJ)": -77.9, "PBE0-D3(BJ)": -82.7, "r²SCAN-D4": -102.6, "range": "29.7 kJ/mol, 35% of their mean size", "signs": "agree"}, "entropy_at_298_K_J_mol_K": -143.7, "parting": ["Si–H 1.47 Å, order 0.94"], "forming": ["Cu–Si 2.82 Å, order 0.12", "Cu–H 3.00 Å, order 0.00"], "other_bonds_between_the_two": ["Cu–Cl 2.23 Å, order 0.47"], "charge_on_the_first_reactants_atoms_e": -0.06}]}, {"whole_spin": "triplet", "tries": 208, "path": "The lowest found. A lower one may exist.", "stages": [{"saddle_between": "the reactants' complex and an intermediate with both the old and the new bonds, by descents in DFT", "imaginary_mode_cm-1": "106i", "enthalpy_over_the_free_reactants_at_298_K_kJ_mol": {"ωB97M-V": 179.0, "PW6B95-D3(BJ)": 157.1, "PBE0-D3(BJ)": 138.1, "r²SCAN-D4": 95.0, "range": "84.0 kJ/mol, 59% of their mean size", "signs": "agree"}, "of_which_zero_point_kJ_mol": -5.8, "entropy_at_298_K_J_mol_K": -126.6, "parting": ["Si–H 1.56 Å, order 0.69"], "forming": ["Cu–Si 2.39 Å, order 0.69", "Cu–H 2.06 Å, order 0.15"], "charge_on_the_first_reactants_atoms_e": 0.39, "spin_on_them": 1.34, "structure_Å": "Cu 0.00 0.00 0.00; C 0.84 -2.04 0.12; H 1.09 -2.47 1.08; C 1.76 -1.29 -0.75; H 2.80 -1.06 -0.50; C 1.07 -0.92 -1.89; H 1.45 -0.33 -2.72; C -0.29 -1.41 -1.76; H -1.09 -1.26 -2.49; C -0.41 -2.13 -0.54; H -1.30 -2.64 -0.17; Cl 1.66 2.74 2.79; Si 0.25 1.78 1.56; H -1.02 1.90 2.30; H 0.90 0.39 1.81; Cl 0.36 3.12 -0.06"}]}], "rates": {"whole_spin": "triplet", "caution": "The singlet path has no rate, and may lie lower, so the real rate may be far higher than the one given.", "°C": [100, 200, 300, 400], "log10_rate_constant_cm3_per_molecule_and_s": {"ωB97M-V": [-38.2, -32.9, -29.4, -26.9], "PW6B95-D3(BJ)": [-35.2, -30.5, -27.4, -25.2], "PBE0-D3(BJ)": [-32.5, -28.4, -25.7, -23.7], "r²SCAN-D4": [-26.5, -23.6, -21.7, -20.4], "range": [11.7, 9.3, 7.7, 6.5]}, "ωB97M-V_log10_chance_per_collision": [-28.7, -23.4, -20.0, -17.5], "ωB97M-V_limited_at_300_°C_by": "a saddle", "ωB97M-V_tunnelling_factor_at_the_highest_saddle": [1.0, 1.0, 1.0, 1.0]}, "doubts": ["A single product has to lose its energy in collisions, so at a reactor's low pressure the rate can be far lower, or the product may fall apart in another way.", "The singlet path has no rate, and may lie lower, so the real rate may be far higher than the one given.", "Some of these results are doubtful; see the notes after them."], "notes_on_the_results": {"caution": ["No singlet minimum was found for CuH(SiHCl2)Cp. In ωB97X-D3(BJ) every such start rearranged, the best to a form at least 255 kJ/mol lower, in which a new Si–H bond has formed. So the values below are for a high-lying triplet, and not for what the pair would really form."], "doubts": ["In ωB97X-D3(BJ) CuH(SiHCl2)Cp has a singlet form at least 255 kJ/mol lower, in which a new Si–H bond has formed, so it may not last.", "In DFT the triplet path stops at an intermediate, and the rest of the way wasn't followed, so a higher saddle may have been missed.", "The rate is the triplet path's, which the reactants in their lowest spins can reach only by a change of spin. That crossing wasn't calculated, and can make it far slower."]}, "run_times": ["search over shapes, conformers and spins, with the learned potential OrbMol-v2, 3 runs (5 to 16 atoms): 13 to 85 s each on 4 vCPUs (AMD EPYC, Intel Xeon).", "ωB97X-D3(BJ) relaxations and vibrations, and single points in four functionals, in PySCF (11 atoms): 240 s on 8 vCPUs (AMD EPYC).", "ωB97X-D3(BJ) relaxations and vibrations, and single points in four functionals, in PySCF (5 atoms): 66 s on 4 vCPUs (AMD EPYC).", "ωB97X-D3(BJ) relaxations and vibrations, and single points in four functionals, in PySCF (16 atoms): 3,923 s on 16 vCPUs (Intel Xeon).", "search for a reaction's path, with the learned potential OrbMol-v2, 4 runs (16 atoms): 567 to 925 s each on 16 vCPUs (AMD EPYC).", "ωB97X-D3(BJ) relaxation of a complex, its vibrations, and single points in four functionals, in PySCF (16 atoms): 1,486 s on 8 vCPUs (AMD EPYC).", "ωB97X-D3(BJ) saddle search and vibrations, and single points in four functionals, in PySCF (16 atoms): 5,093 s on 8 vCPUs (AMD EPYC)."]}